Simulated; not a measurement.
{"series": "Core-level shifts of the host's atoms around an interstitial guest next to Si on a site of C in 4H-SiC", "what_changes": "the guest and the charge, and with them at times the shape or the kind of site", "about": "These values are gathered from the members' own records, and the series may have further members that aren't given here. A pair of members is compared in the methods that have both. The methods disagree on it if two put it in opposite orders, each by more than any stated margin, and it's otherwise too close to tell if one is within that margin. Signs are counted likewise. A percentage is null where the mean size is within the margin. Agreement between methods doesn't show that they're right.", "quantities": [{"quantity": "the Si 2p shift of the defect's own Si, or else of the one whose bonds it changes most, or if our count of bonds finds none, of the one within 5.5 Å that has the largest initial-state shift, against its own site in the perfect crystal (or, if it's on none, the mean of the sites), in eV", "methods_and_checks": ["Each is a ΔSCF shift in VASP, with a whole core hole, on r²SCAN's structure in a cell of 160 sites, and is positive for a higher binding energy. A small v is a vacancy. This method missed its lab check: r²SCAN's shifts of hosts' atoms were a mean 56% off those measured for the same bonds at surfaces, at interfaces and in films, mostly too large at charged defects and too small at neutral ones, and its shifts of guests were 89% off. That of Si–H in silicon had the wrong sign, and no metal's line was checked. In our tests on a few gas molecules, the frozen core of this PAW file for Si made Si 2p shifts about 10% larger than all-electron ΔSCF's in PySCF with bonds to F or Cl, and about 20% with bonds to O."], "members": [{"member": "Si_C–F_i(+1)", "note": "The Si is part of the defect itself, on no site of Si's own or sharing one, and has 1 F at 1.64 Å and 3 Si at 2.11 to 2.16 Å. The site of C that holds Si is of kind 2 of 2, which has 4 Si at 1.89 Å in the perfect crystal. Another Si's initial-state shift in r²SCAN is the other way, +1.36 eV against this one's -0.91.", "r²SCAN": -1.03, "HSE06": -0.97, "PBEsol": -0.87}, {"member": "Si_C–F_i(+3)", "note": "The Si is part of the defect itself, on no site of Si's own or sharing one, and has 1 F at 1.72 Å, 1 C at 1.97 Å and 3 Si at 2.17 to 2.56 Å. The site of C that holds Si is of kind 2 of 2, which has 4 Si at 1.89 Å in the perfect crystal.", "r²SCAN": 1.5, "HSE06": 1.59, "PBEsol": 1.49}, {"member": "Si_C–F_i(-1)", "note": "The Si is part of the defect itself, on no site of Si's own or sharing one, and has 4 Si at 2.12 to 2.18 Å and 1 F at 2.23 Å. The site of C that holds Si is of kind 1 of 2, which has 4 Si at 1.88 to 1.90 Å in the perfect crystal.", "r²SCAN": -3.55, "HSE06": -3.5, "PBEsol": -3.22}, {"member": "Si_C–H_i(+1)", "note": "The Si is part of the defect itself, on no site of Si's own or sharing one, and has 1 H at 1.48 Å and 4 Si at 2.16 to 2.25 Å. The site of C that holds Si is of kind 2 of 2, which has 4 Si at 1.89 Å in the perfect crystal.", "r²SCAN": -1.37, "HSE06": -1.33, "PBEsol": -1.21}, {"member": "Si_C–H_i(-1)", "note": "The Si is part of the defect itself, on no site of Si's own or sharing one, and has 4 Si at 2.15 to 2.19 Å. The site of C that holds Si is of kind 2 of 2, which has 4 Si at 1.89 Å in the perfect crystal.", "r²SCAN": -3.76, "HSE06": -3.73, "PBEsol": -3.43}, {"member": "Si_C–N_i(+1)", "note": "The Si is part of the defect itself, on no site of Si's own or sharing one, and has 1 N at 1.68 Å, 1 C at 2.08 Å and 3 Si at 2.11 to 2.29 Å. The site of C that holds N and Si is of kind 1 of 2, which has 4 Si at 1.88 to 1.90 Å in the perfect crystal. Another Si's initial-state shift in r²SCAN is the other way, +1.09 eV against this one's -0.27.", "r²SCAN": -0.53, "HSE06": -0.46, "PBEsol": -0.42}, {"member": "Si_C–O_i(+2)", "note": "The Si is part of the defect itself, on no site of Si's own or sharing one, and has 1 O at 1.71 Å, 1 C at 2.03 Å and 3 Si at 2.11 to 2.35 Å. The site of C that holds O is of kind 1 of 2, which has 4 Si at 1.88 to 1.90 Å in the perfect crystal.", "r²SCAN": 0.63, "HSE06": 0.72, "PBEsol": 0.66}, {"member": "Si_C–O_i(-2)", "note": "The Si is part of the defect itself, on no site of Si's own or sharing one, and has 4 Si at 2.13 to 2.16 Å and 1 O at 2.21 Å. The site of C that holds Si is of kind 1 of 2, which has 4 Si at 1.88 to 1.90 Å in the perfect crystal.", "r²SCAN": -4.04, "HSE06": -4.0, "PBEsol": -3.68}, {"member": "Si_C–O_i(0)", "note": "The Si is part of the defect itself, on no site of Si's own or sharing one, and has 1 O at 1.61 Å and 3 Si at 2.11 to 2.14 Å. The site of C that holds Si is of kind 2 of 2, which has 4 Si at 1.89 Å in the perfect crystal.", "r²SCAN": -2.29, "HSE06": -2.27, "PBEsol": -2.05}], "agreement": {"margin": 0.1, "all methods": {"on_each_member's_sign": {"agree": 9, "disagree": 0}, "on_each_pair's_order": {"agree": 36, "disagree": 0}}, "HSE06 against r²SCAN": {"on_each_member's_sign": {"agree": 9, "disagree": 0}, "on_each_pair's_order": {"agree": 36, "disagree": 0}, "mean_difference": 0.0544, "mean_absolute_difference_as_percent_of_the_mean_size": 2.6, "mean_absolute_difference_in_changes_between_members_as_percent_of_their_mean_size": 1.3}, "PBEsol against r²SCAN": {"on_each_member's_sign": {"agree": 9, "disagree": 0}, "on_each_pair's_order": {"agree": 36, "disagree": 0}, "mean_difference": 0.19, "mean_absolute_difference_as_percent_of_the_mean_size": 9.3, "mean_absolute_difference_in_changes_between_members_as_percent_of_their_mean_size": 6.8}}}, {"quantity": "the C 1s shift of any C that is bonded to H, or else of the defect's own C, or else of the one whose bonds it changes most, or if our count of bonds finds none, of the one within 5.5 Å that has the largest initial-state shift, against its own site in the perfect crystal (or, if it's on none, the mean of the sites), in eV", "methods_and_checks": ["Each is a ΔSCF shift in VASP, with a whole core hole, on r²SCAN's structure in a cell of 160 sites, and is positive for a higher binding energy. A small v is a vacancy. This method missed its lab check: r²SCAN's shifts of hosts' atoms were a mean 56% off those measured for the same bonds at surfaces, at interfaces and in films, mostly too large at charged defects and too small at neutral ones, and its shifts of guests were 89% off. That of Si–H in silicon had the wrong sign, and no metal's line was checked."], "members": [{"member": "Si_C–F_i(+1)", "note": "The C is on or near a site of its own, 4.0 Å from the nearest part of the defect, and has 5 Si at 1.92 to 2.38 Å. It was chosen for its initial-state shift. The site of C that holds Si is of kind 2 of 2, which has 4 Si at 1.89 Å in the perfect crystal.", "r²SCAN": 0.76, "HSE06": 0.77, "PBEsol": 0.73}, {"member": "Si_C–F_i(+3)", "note": "The C is on or near a site of its own, 4.4 Å from the nearest part of the defect, and has 5 Si at 1.89 to 2.06 Å. The site of C that holds Si is of kind 2 of 2, which has 4 Si at 1.89 Å in the perfect crystal.", "r²SCAN": 2.12, "HSE06": 2.13, "PBEsol": 2.03}, {"member": "Si_C–F_i(-1)", "note": "The C is on or near a site of its own, 2.3 Å from the nearest part of the defect, and has 4 Si at 1.84 to 1.93 Å and 1 F at 2.29 Å. It was chosen for its initial-state shift. The site of C that holds Si is of kind 1 of 2, which has 4 Si at 1.88 to 1.90 Å in the perfect crystal.", "r²SCAN": -0.81, "HSE06": -0.81, "PBEsol": -0.76}, {"member": "Si_C–H_i(+1)", "note": "The C is on or near a site of its own, 3.1 Å from the nearest part of the defect, and has 4 Si at 1.85 to 1.90 Å. It was chosen for its initial-state shift. The site of C that holds Si is of kind 2 of 2, which has 4 Si at 1.89 Å in the perfect crystal.", "r²SCAN": 0.42, "HSE06": 0.43, "PBEsol": 0.41}, {"member": "Si_C–H_i(-1)", "note": "The C is on or near a site of its own, 2.3 Å from the nearest part of the defect, and has 4 Si at 1.86 to 1.89 Å. It was chosen for its initial-state shift. The site of C that holds Si is of kind 2 of 2, which has 4 Si at 1.89 Å in the perfect crystal.", "r²SCAN": -0.9, "HSE06": -0.91, "PBEsol": -0.84}, {"member": "Si_C–N_i(+1)", "note": "The C is on or near a site of its own, 2.1 Å from the nearest part of the defect, and has 5 Si at 1.95 to 2.10 Å. It was chosen for its initial-state shift. The site of C that holds N and Si is of kind 1 of 2, which has 4 Si at 1.88 to 1.90 Å in the perfect crystal.", "r²SCAN": 1.62, "HSE06": 1.65, "PBEsol": 1.55}, {"member": "Si_C–O_i(+2)", "note": "The C is on or near a site of its own, 2.0 Å from the nearest part of the defect, and has 5 Si at 1.94 to 2.21 Å. It was chosen for its initial-state shift. The site of C that holds O is of kind 1 of 2, which has 4 Si at 1.88 to 1.90 Å in the perfect crystal.", "r²SCAN": 2.14, "HSE06": 2.17, "PBEsol": 2.04}, {"member": "Si_C–O_i(-2)", "note": "The C is on or near a site of its own, 2.3 Å from the nearest part of the defect, and has 4 Si at 1.80 to 1.95 Å and 1 O at 2.33 Å. It was chosen for its initial-state shift. The site of C that holds Si is of kind 1 of 2, which has 4 Si at 1.88 to 1.90 Å in the perfect crystal.", "r²SCAN": -1.51, "HSE06": -1.53, "PBEsol": -1.43}, {"member": "Si_C–O_i(0)", "note": "The C is on or near a site of its own, 2.3 Å from the nearest part of the defect, and has 4 Si at 1.80 to 1.95 Å and 1 O at 2.30 Å. It was chosen for its initial-state shift. The site of C that holds Si is of kind 2 of 2, which has 4 Si at 1.89 Å in the perfect crystal.", "r²SCAN": -0.47, "HSE06": -0.48, "PBEsol": -0.44}], "agreement": {"margin": 0.1, "all methods": {"on_each_member's_sign": {"agree": 9, "disagree": 0}, "on_each_pair's_order": {"agree": 34, "disagree": 0, "too_close_to_tell": 2}}, "HSE06 against r²SCAN": {"on_each_member's_sign": {"agree": 9, "disagree": 0}, "on_each_pair's_order": {"agree": 34, "disagree": 0, "too_close_to_tell": 2}, "mean_difference": 0.00556, "mean_absolute_difference_as_percent_of_the_mean_size": 1.2, "mean_absolute_difference_in_changes_between_members_as_percent_of_their_mean_size": 1.2}, "PBEsol against r²SCAN": {"on_each_member's_sign": {"agree": 9, "disagree": 0}, "on_each_pair's_order": {"agree": 34, "disagree": 0, "too_close_to_tell": 2}, "mean_difference": -0.00889, "mean_absolute_difference_as_percent_of_the_mean_size": 4.8, "mean_absolute_difference_in_changes_between_members_as_percent_of_their_mean_size": 4.9}}}]}